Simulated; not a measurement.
{"formula": "Fr2K2OI2", "space_group": "I4/mmm", "property": "Bader charges", "method": {"name": "r²SCAN+rVV10, with Bader's analysis of the density", "program": "our DFT code", "known_error": "In our tests on over 100 crystals, our DFT code's and VASP's mean charges of an element differed by 0.01 e in the median, and by about 0.3 e at most, in perchlorates, where our DFT code's match a calculation with all the electrons."}, "notes": ["A Bader charge is not an oxidation state: in a salt it's usually smaller, and in an alloy it also counts how the atoms share the space.", "Our own script averages the atoms' charges, and gives any maximum of the density on a bond between two like atoms of a non-metal or metalloid to those atoms.", "The values leave out spin–orbit coupling.", "The remaining notes are on the crystal's structure and ground state.", "Nearly all the compounds of Fr from which the hull is built are copies of like elements' compounds, so a missing competing phase is likelier than usual.", "The gap in r²SCAN+rVV10 is typically 20 to 30% too narrow, by our tests."], "structure": {"cell": {"a": 5.486, "c": 18.712}, "sites": [["Fr", "4e", 0, 0, 0.1506], ["K", "4c", 0, 0.5, 0], ["O", "2a", 0, 0, 0], ["I", "4e", 0, 0, 0.3723]], "relaxed_in": "r²SCAN+rVV10", "starting_structure": "a guess, made by putting other elements into another crystal's structure, with its cell estimated from like compounds, by learned potentials and a fit to DFT's volumes"}, "values": {"mean_charges_e": {"Fr": 0.77, "K": 0.8, "O": -1.5, "I": -0.81}, "mean_basin_volumes_Å3": {"Fr": 45.8, "K": 21.5, "O": 21.5, "I": 57.5}}, "ground_state": {"method": "r²SCAN+rVV10", "program": "our DFT code", "energy_above_hull_meV_per_atom": 10, "magnetic_order": "none"}, "notes_on_the_results": {"notes": ["The basins leave out 4% of the cell, where the density is under 0.001 electrons per bohr³."]}, "run_times": {"this_property": ["Our DFT code, r²SCAN+rVV10 single point with Bader charges (7 atoms, 147 k-points): 30 s on 4 vCPUs (Intel Xeon)."]}}